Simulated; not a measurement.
{"formula": "La3CF5", "space_group": "C2/c", "property": "effective masses", "method": {"name": "r²SCAN without spin–orbit coupling or phonons, as the bare bands' conductivity masses, averaged over each edge's carriers at 300 K", "program": "The DFT code and BoltzTraP2 26.3.1"}, "notes": ["A carrier's mass is the harmonic mean over directions.", "The distance to the next band is the least at one k-point, among the states within 0.1 eV of the edge.", "A density-of-states mass gives the effective density of states at 300 K, and can lie under the conductivity mass where a band isn't parabolic.", "The remaining notes are on the crystal's structure and ground state.", "The gap of a halide in r²SCAN is typically 25 to 35% too narrow, by our tests."], "caution": "Some of these results are doubtful; see the notes after them.", "structure": {"cell": {"a": 11.84, "b": 8.364, "c": 13.842, "beta": 115.41}, "sites": [["La", "8f", 0.0735, 0.1123, 0.4269], ["La", "8f", 0.0742, 0.3593, 0.9186], ["La", "8f", 0.2325, 0.1246, 0.7334], ["C", "8f", 0.0411, 0.1339, 0.5867], ["F", "8f", 0.0455, 0.3908, 0.0902], ["F", "8f", 0.1299, 0.3847, 0.7617], ["F", "8f", 0.1348, 0.1366, 0.2553], ["F", "8f", 0.2045, 0.3795, 0.4203], ["F", "8f", 0.2205, 0.1326, 0.915]], "relaxed_in": "r²SCAN", "starting_structure": "a guess, made by putting other elements into another crystal's structure, and relaxing or resizing it with learned potentials"}, "values": {"electron_mass_mₑ": 3.6, "electron_masses_by_direction_mₑ": {"at 4° from c": 1.6, "at 4° from the normal to the bc plane": 8.8, "along b": 11}, "electron_density_of_states_mass_mₑ": 4.2, "effective_density_of_conduction_states_at_300_K_per_cm3": 2.2e+20, "conduction_bottom_at": "Γ", "distance_to_the_next_conduction_band_eV": 0.02, "hole_mass_mₑ": 9.6, "hole_masses_by_direction_mₑ": {"at 4° from the normal to the ab plane": 7.0, "along b": 11, "at 4° from a": 12}, "hole_density_of_states_mass_mₑ": 6.7, "effective_density_of_valence_states_at_300_K_per_cm3": 4.3e+20, "valence_top_at": "Γ", "distance_to_the_next_valence_band_eV": 0.0}, "ground_state": {"method": "r²SCAN", "program": "dft", "energy_above_hull_meV_per_atom": 0, "magnetic_order": "none"}, "notes_on_the_results": {"on_the_method": {"known_error": "We have no test on bands as narrow as its electrons' and holes', whose masses depend strongly on the functional, and whose real carriers often hop as small polarons."}}, "run_times": {"this_property": ["r²SCAN single point with band energies, 5 runs (36 atoms, 24 k-points): from 22 s (bands at 30 k-points) to 1.9 min (bands at 258 k-points) on 16 vCPUs (AMD EPYC), summing to 7.3 min.", "BoltzTraP2, band interpolation and Boltzmann transport (36 atoms, 16 bands, 466 irreducible k-points): 7 s on 4 vCPUs (Intel Xeon).", "Together these used 1.9 vCPU-hours."]}}